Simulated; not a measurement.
{"material": "P6₃mc ZnO(11-20) on Fd-3m Si(100)", "family": "junctions of semiconductors and insulators", "design": {"substrate": "Si", "film": "ZnO", "fit": 1}, "method": "One abrupt interface between two stoichiometric slabs in vacuum, at 0 K, with the film strained to the substrate. Each crystal was relaxed beforehand in r²SCAN+rVV10 in VASP. The learned potential PET-MAD ranked its faces and endings, and with D3 chose the arrangement, and but for a ferromagnet set the film's thinning and inner displacements and each slab's far face, which DFT holds as they are. r²SCAN+rVV10 in our DFT code (PAW, 480 eV, dipole correction) relaxed up to 6 Å on each side of the interface, and the same atoms of each slab alone, for up to three pairs of endings. The values are those of the pair with the highest work of separation less what its two cuts cost in the potential. Band edges are those of the unstrained bulk crystals in HSE06, plus any spin–orbit shift from r²SCAN in VASP, lined up by the atoms' potentials in each slab's middle, and followed to the interface along any field there.", "check_against_measurements": {"summary": "The valence offsets were compared with published measurements on 103 pairs, whatever face was measured, and the conduction offsets on 40, many of them derived from measured gaps. They were 0.91 and 0.93 eV off (root mean square). Half of the valence offsets were within 0.38 eV, but 19 missed by over 1 eV, and the worst by 3.9 eV. Sorted afterwards, those with a face that is said to be made neutral by a partly filled plane, or with a warning of a field, did no better than predicting no change, and those with a gap of over 6 eV were about 1.2 eV off. The work and the dipole are unchecked. About a fifth of the library was added after this comparison: most of its magnets, ordered alloys and semimetals, every crystal of over 24 atoms, and those with Pr, Nd or a noble gas.", "properties": {"valence offset": {"bar": "missed, with a mean error in a change of 0.92 eV, against a bar of 0.35 and 1.76 for predicting no change", "least_change_taken_as_resolved": "0.95 eV"}, "conduction offset": {"bar": "missed, with a mean error in a change of 0.70 eV, against a bar of 0.35 and 1.42 for predicting no change", "least_change_taken_as_resolved": "0.95 eV"}}}, "known_limit": "Our DFT code often warns that a k-mesh, which is shifted off Γ, lacks the crystal's symmetry. For 107 bulk crystals with that warning, the HSE06 gaps were within 0.1 eV of VASP's. Its effect on the slabs is untested. A slab of diamond, Si, Ge or a Si–Ge alloy has its far face, away from the interface, capped with hydrogen, which the counts of atoms include.", "warnings": ["Nothing tests whether the two crystals would react, or whether this interface could be grown. Other faces, endings or oxygen contents can give very different values."], "caution": "Some of these results are doubtful; see the notes after them.", "substrate": {"formula": "Si", "space_group": "Fd-3m", "lattice_lengths_A": [5.431, 5.431, 5.431], "face": "(100)", "cells_in_the_ending": 1, "outer_planes_before_relaxing": "Si, Si at 1.4 Å, Si at 2.7 Å", "hse06_gap_eV": 1.12, "spin_orbit_coupling_included": false, "bare_ionisation_energy_eV": 5.26, "bare_electron_affinity_eV": 4.14}, "film": {"formula": "ZnO", "space_group": "P6_3mc", "lattice_lengths_A": [3.232, 3.232, 5.202], "face": "(11-20)", "cells_in_the_ending": 1, "outer_planes_before_relaxing": "Zn₂O₂, Zn₂O₂ at 1.6 Å", "hse06_gap_eV": 2.52, "spin_orbit_coupling_included": true, "bare_ionisation_energy_eV": 7.17, "bare_electron_affinity_eV": 4.65}, "fit": "1 cell of ZnO(11-20) on 2 of Si(100), with [1-100] along [001], in 29.5 Å² and 94 atoms; the film is strained by +4.4% and −3.0% in the plane and −0.5% along its normal", "values": {"valence_offset_eV": -2.11, "conduction_offset_eV": -0.71, "work_of_separation_J_per_m2": 1.87, "shortest_distance_across_A": 1.71, "interface_dipole_eV": -0.2, "alignment": "staggered (type II), with the lower conduction edge in ZnO and the higher valence edge in Si"}, "standard_errors": {"valence_offset_eV": 0.2, "conduction_offset_eV": 0.2}, "definitions": {"valence_offset_eV": "The film's valence edge less the substrate's.", "conduction_offset_eV": "The film's conduction edge less the substrate's.", "work_of_separation_J_per_m2": "The energy to part the interface into two relaxed slabs, with the film still strained.", "shortest_distance_across_A": "The shortest distance between an atom of the substrate and one of the film.", "interface_dipole_eV": "How far joining raises the film's levels against the substrate's, from where a common vacuum level puts them.", "standard_errors": "Rough allowances for tied endings, a field in a slab or charge in r²SCAN's bands. They aren't statistical, and leave out the method's own error."}, "search": ["the learned potential PET-MAD, with D3's dispersion, relaxed 32 placings, and has a work of separation of 2.00 J/m² for this one", "Si ends, before relaxing and in one cell of its face, in Si, Si at 1.4 Å, Si at 2.7 Å", "ZnO ends, before relaxing and in one cell of its face, in Zn₂O₂, Zn₂O₂ at 1.6 Å"], "other_endings": [], "bonding": "shortest distance across 1.71 Å (O–Si, the film's atom first); contacts within 1.17 times their covalent radii and 0.7 Å of both atoms' shortest: O–Si 6.8 per nm² at 1.71–1.72 Å", "structure": {"cell_A": [[3.84, 3.84, 0.0], [-3.84, 3.84, 0.0], [0.0, 0.0, 60.48]], "symbols": "Si Si Si Si Si Si Si Si Si Si Si Si Si Si Si Si Si H H Si Si Si Si Si Si Si Si Si Si Si Si Si Si Si Si Si H H Zn Zn O O Zn Zn O O Zn Zn O O Zn Zn O O Zn Zn O O Zn Zn O O Zn Zn O O Zn Zn O O Zn Zn O O Zn Zn O O Zn Zn O O Zn Zn O O Zn Zn O O Zn Zn O O", "substrate_atoms": 38, "positions_from_the_learned_potential_A": [[1.92, 2.22, 9.0], [-0.0, 1.9, 10.29], [0.0, 7.66, 11.65], [-1.92, 3.84, 13.0], [-1.92, 5.76, 14.36], [0.0, 1.92, 15.71], [0.0, 0.0, 17.07], [-1.92, 3.84, 18.43], [-1.92, 5.76, 19.79], [0.0, 1.92, 21.15], [-3.84, 3.84, 22.5], [-1.92, 3.84, 23.86], [-1.92, 5.76, 25.22], [-0.0, 1.93, 26.54], [-0.02, 0.05, 27.91], [-1.94, 3.81, 29.26], [-1.4, 5.67, 30.62], [1.91, 3.69, 8.77], [-1.92, 5.5, 7.62], [-1.92, 2.22, 9.0], [-0.0, 5.74, 10.29], [0.0, 3.82, 11.65], [1.92, 3.84, 13.0], [1.92, 5.76, 14.36], [0.0, 5.76, 15.71], [0.0, 3.84, 17.07], [1.92, 3.84, 18.43], [-1.92, 1.92, 19.79], [0.0, 5.76, 21.15], [0.0, 3.84, 22.5], [1.92, 3.84, 23.86], [1.92, 5.76, 25.22], [0.0, 5.75, 26.61], [0.02, 3.78, 27.95], [1.96, 3.82, 29.35], [1.24, 5.77, 30.57], [-1.93, 3.69, 8.77], [1.92, 5.5, 7.62], [0.93, 5.68, 52.62], [1.89, 2.8, 52.62], [-0.16, 7.15, 52.85], [0.41, 3.89, 52.86], [-0.75, 3.78, 51.3], [-0.05, 0.64, 51.3], [-2.09, 5.24, 51.26], [-1.51, 1.98, 51.26], [1.19, 5.72, 49.63], [1.84, 2.54, 49.63], [-0.18, 7.16, 49.67], [0.41, 3.91, 49.67], [-0.71, 3.81, 48.05], [-0.08, 0.59, 48.05], [-2.11, 5.22, 48.05], [-1.49, 1.99, 48.05], [1.21, 5.73, 46.44], [1.84, 2.52, 46.44], [-0.19, 7.14, 46.44], [0.43, 3.91, 46.44], [-0.71, 3.81, 44.83], [-0.08, 0.59, 44.84], [-2.11, 5.22, 44.84], [-1.49, 1.99, 44.83], [1.21, 5.73, 43.23], [1.84, 2.52, 43.23], [-0.19, 7.14, 43.23], [0.43, 3.91, 43.23], [-0.71, 3.81, 41.62], [-0.08, 0.59, 41.62], [-2.11, 5.22, 41.62], [-1.49, 1.99, 41.62], [1.21, 5.73, 40.01], [1.84, 2.52, 40.01], [-0.19, 7.14, 40.01], [0.43, 3.91, 40.01], [-0.71, 3.81, 38.4], [-0.08, 0.59, 38.4], [-2.11, 5.22, 38.4], [-1.49, 1.99, 38.4], [1.19, 5.74, 36.84], [1.82, 2.54, 36.84], [-0.2, 7.15, 36.76], [0.42, 3.93, 36.78], [-0.76, 3.84, 35.23], [-0.11, 0.65, 35.21], [-2.14, 5.25, 35.19], [-1.52, 2.03, 35.19], [1.13, 5.78, 33.67], [1.81, 2.62, 33.71], [-0.22, 7.22, 33.54], [0.38, 3.98, 33.61], [-0.25, 3.56, 31.8], [-0.15, 0.43, 31.8], [1.29, 1.9, 31.87], [-1.6, 1.98, 31.97]], "relaxed_positions_A": [[1.92, 2.22, 9.0], [-0.0, 1.9, 10.29], [0.0, 7.66, 11.65], [-1.92, 3.84, 13.0], [-1.92, 5.76, 14.36], [0.0, 1.92, 15.71], [0.0, 0.0, 17.07], [-1.92, 3.84, 18.43], [-1.92, 5.76, 19.79], [0.0, 1.92, 21.15], [-3.84, 3.84, 22.5], [-1.92, 3.84, 23.86], [-1.92, 5.76, 25.22], [0.0, 1.92, 26.55], [-0.01, 0.05, 27.95], [-1.91, 3.82, 29.31], [-1.3, 5.72, 30.6], [1.91, 3.69, 8.77], [-1.92, 5.5, 7.62], [-1.92, 2.22, 9.0], [-0.0, 5.74, 10.29], [0.0, 3.82, 11.65], [1.92, 3.84, 13.0], [1.92, 5.76, 14.36], [0.0, 5.76, 15.71], [0.0, 3.84, 17.07], [1.92, 3.84, 18.43], [-1.92, 1.92, 19.79], [0.0, 5.76, 21.15], [0.0, 3.84, 22.5], [1.92, 3.84, 23.86], [1.92, 5.76, 25.22], [-0.0, 5.76, 26.61], [0.01, 3.79, 27.94], [1.92, 3.84, 29.36], [1.21, 5.77, 30.59], [-1.93, 3.69, 8.77], [1.92, 5.5, 7.62], [0.92, 5.69, 52.62], [1.88, 2.82, 52.62], [-0.17, 7.17, 52.85], [0.41, 3.91, 52.85], [-0.76, 3.79, 51.3], [-0.06, 0.65, 51.3], [-2.09, 5.26, 51.26], [-1.52, 1.99, 51.26], [1.18, 5.74, 49.63], [1.84, 2.55, 49.63], [-0.19, 7.17, 49.66], [0.4, 3.93, 49.66], [-0.72, 3.82, 48.05], [-0.09, 0.61, 48.05], [-2.12, 5.23, 48.05], [-1.5, 2.01, 48.05], [1.2, 5.74, 46.44], [1.83, 2.53, 46.44], [-0.2, 7.15, 46.44], [0.42, 3.93, 46.44], [-0.72, 3.82, 44.83], [-0.09, 0.61, 44.83], [-2.12, 5.23, 44.83], [-1.5, 2.01, 44.83], [1.2, 5.74, 43.22], [1.83, 2.53, 43.23], [-0.2, 7.15, 43.23], [0.42, 3.93, 43.22], [-0.72, 3.82, 41.62], [-0.09, 0.61, 41.62], [-2.12, 5.23, 41.62], [-1.5, 2.01, 41.62], [1.2, 5.74, 40.01], [1.83, 2.53, 40.01], [-0.2, 7.15, 40.01], [0.42, 3.93, 40.01], [-0.72, 3.82, 38.4], [-0.09, 0.61, 38.4], [-2.12, 5.23, 38.4], [-1.5, 2.01, 38.4], [1.19, 5.75, 36.82], [1.83, 2.55, 36.82], [-0.19, 7.16, 36.77], [0.42, 3.93, 36.78], [-0.74, 3.82, 35.19], [-0.08, 0.65, 35.19], [-2.11, 5.25, 35.19], [-1.51, 2.01, 35.19], [1.16, 5.75, 33.65], [1.87, 2.61, 33.69], [-0.17, 7.21, 33.54], [0.4, 3.93, 33.58], [-0.16, 3.5, 31.72], [-0.07, 0.39, 31.76], [1.42, 1.82, 31.9], [-1.58, 1.94, 31.96]], "largest_force_eV_per_A": 0.046}, "notes_on_the_results": {"warnings": ["The slab of ZnO carries a field, by which its levels are put 0.15 eV lower at the interface than in its middle. The values are less sure for that.", "In r²SCAN's narrower gaps the two crystals' bands overlap, so charge that passes between them may make the offsets too small."]}, "run_times": ["structure search with the learned potential PET-MAD and D3 (94 atoms): 168 s on 16 vCPUs (AMD EPYC).", "r²SCAN+rVV10 potentials and edges of a bulk crystal in our DFT code, 2 runs (2 to 4 atoms): 4 to 5 s each on 16 vCPUs (AMD EPYC, Intel Xeon).", "HSE06 band edges of a bulk crystal in our DFT code, 2 runs (2 to 4 atoms): 6 to 13 s each on 16 vCPUs (Intel Xeon).", "r²SCAN+rVV10 relaxation of a slab in our DFT code, 3 runs (38 to 94 atoms): 28 to 292 s each on 16 vCPUs (AMD EPYC, Intel Xeon).", "r²SCAN+rVV10 single point of a slab in our DFT code, 3 runs (38 to 94 atoms): 10 to 53 s each on 16 vCPUs (AMD EPYC)."]}